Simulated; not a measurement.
{"capacitor": "A film of tetragonal (P4₂/nmc) ZrO₂ (100), 8 cation planes thick, at the polar bulk's lattice, between Si-ended CoSi₂(001) electrodes", "model": "It's a periodic stack at 0 K, which starts as one domain with abrupt, coherent interfaces, though the search may move their outermost anions. One slab of the electrode joins the film's top to the next image's bottom, which shorts the capacitor. The cell's area is 26.7 Å², each plane has 2 of the film's cations, and the electrodes are strained onto it. Below, the bulk is a crystal that is held at the film's lattice in the plane, and relaxed across it. Unless a change is named, the film starts stoichiometric, with each face ending in half of a plane of O, one for each outermost cation. The face's indices are those of the fluorite's cube, and the fourfold axis lies in the plane, along the polar bulk's long axis. Polarisation is counted from the cubic fluorite's, with every O kept between its two planes of cations.", "method": "Plane-wave PAW DFT in VASP 6.6.1 at 520 eV, with 6 irreducible k-points, Gaussian smearing of 0.15 eV and no spin. For each face the learned potential PET-MAD proposed structures, from a basin-hopping search of the registry and the outermost atoms' places, at one orientation of the electrode. Where it found several low ones, they were ranked by three DFT steps each, in a film of 6 cation planes whose middle was held as in the bulk. The whole stack's atoms and its third cell vector were then relaxed in r²SCAN+rVV10, with PET-MAD proposing the steps. Every other method is a single point on that structure. A barrier is the distance from the Fermi level to the film's band edge, extrapolated to its outermost cations along the straight line of the electrostatic potential at its middle's atoms, whose slope is the field. In a polar (001) fluorite that line is fitted with a tail from each face, which falls to 31% a plane, so its field is the one that the middle would have without the faces' distortions. r²SCAN+rVV10's edges are those of a crystal that repeats the film's middle, on a Γ-centred mesh and without spin–orbit coupling. Each other method's edges are those, moved by its difference from r²SCAN+rVV10 in the bulk. r²SCAN+rVV10, PBEsol, LDA and RPBE, whose gaps are too small, are each self-consistent in the whole stack, as is TASK, whose gap is wider. The values with HSE06's edges keep r²SCAN+rVV10's potential and Fermi level in the stack. The polarisation is the Berry phase of the crystal that repeats the middle, and the displacement field adds the electrons' response to the film's field, by PBEsol's optical permittivity. A layer's offset is null where it lacks a fifth or more of the bulk's anions. A contact is a pair within 1.2 times the sum of its covalent radii, and isn't a bond where anions lie between two metals.", "known_errors": "These ideal interfaces miss our marks against measured ones, which are rough, oxidised and full of defects. Our 52 barriers with HSE06's edges are a mean of 0.6 eV (28%) off, counting three that we couldn't calculate as wholly wrong, and their changes between electrodes 0.47 eV (94%), with 71% of signs right. In GaN the Fermi level always came out too near the valence band, by up to 1.2 eV. In our own tests, HSE06 in the whole stack differed from its edges alone by a mean of 0.15 eV, and by up to 0.7 (25%). An electrode twice as thick moved two stacks' barriers by up to 0.07 eV (3%), and Quantum ESPRESSO matched VASP's PBEsol barriers to a mean of 0.01 eV (under 1%). These energies have no measured values to be checked against. Faces of nearly the same energy can have very different barriers, and the search can miss a lower one. Between HfO₂, Hf₀.₅Zr₀.₅O₂ and ZrO₂ on one electrode, beyond the usual shift between those films, 30% of the barriers differed by over 0.25 eV (14% of their mean), and the worst by 2.5 eV, which can reverse the change on switching. So such a difference may come from the face that was found, and not from the film or electrode.", "numerical_checks": "The relaxation took 8 DFT points, and left a largest force of 0.022 eV/Å. A single point with spin ended with no moment over 0.05 µB. A finer k-mesh moves PBEsol's barriers by up to 0.030 eV (0.7% of its gap), and the voltage across the film from -0.012 to -0.012 V.", "doubts": ["Some of these results are doubtful; see the notes after them."], "the_film's_bulk": {"lattice": "held at the film's in the plane", "atoms_in_its_cell": 12, "that_cell's_r²SCAN+rVV10_edges_A": [5.269, 5.059, 5.077], "angles_deg": [90.0, 90.0, 90.0], "gaps_eV": {"r²SCAN+rVV10": 4.65, "PBEsol": 4.06, "LDA": 4.02, "RPBE": 4.16, "TASK": 5.35, "HSE06": 5.77}, "the_polar_phase's_r²SCAN+rVV10_polarisation_across_the_film_uC_per_cm2": 54.3, "its_PBEsol_optical_permittivity": 5.43}, "the_electrodes": {"crystal": "fluorite-type CoSi₂", "face": "Si-ended CoSi₂(001)", "r²SCAN+rVV10_bulk_a_b_c_A": [5.307, 5.307, 5.307], "principal_strains_to_fit_the_film_percent": [-0.7, -4.7], "atomic_planes": 7, "atoms_in_its_first_plane": {"Si": 4}}, "against_the_polar_film": {"about": "Both capacitors have the same atoms and the polar bulk's lattice in the plane, and each has its own lowest interfaces.", "this_film": "Its middle turned polar.", "the_polar_film": "It stays polar, with 102% of the bulk's polarisation across its middle.", "energy_over_the_polar_capacitor_meV_per_formula_unit": {"r²SCAN+rVV10": -1.0, "PBEsol": 3.0, "LDA": 4.0, "RPBE": 4.0, "the_methods_agree_in_sign": "too close to tell", "PBEsol_on_a_finer_k-mesh": 2.0}, "the_same_for_the_bulk_crystals_in_that_plane_meV_per_formula_unit": {"r²SCAN+rVV10": 33.0, "PBEsol": 36.0, "LDA": 33.0, "RPBE": 43.0}}, "the_film": {"outcome": "Its middle turned polar.", "between_the_outermost_cation_planes_A": 17.86, "barriers_at_the_bottom_and_top_eV": {"HSE06's edges on r²SCAN+rVV10's line-up": {"for_electrons": [1.98, 1.97], "for_holes": [3.55, 3.56]}, "r²SCAN+rVV10": {"for_electrons": [1.56, 1.54], "for_holes": [2.85, 2.86]}, "PBEsol": {"for_electrons": [1.28, 1.26], "for_holes": [2.54, 2.55]}, "LDA": {"for_electrons": [1.21, 1.2], "for_holes": [2.56, 2.57]}, "RPBE": {"for_electrons": [1.35, 1.34], "for_holes": [2.56, 2.57]}, "TASK": {"for_electrons": [1.92, 1.9], "for_holes": [3.18, 3.2]}, "PBEsol_on_a_finer_k-mesh": {"for_electrons": [1.25, 1.24], "for_holes": [2.57, 2.58]}}, "upward_field_in_the_film_MV_per_cm": {"r²SCAN+rVV10": -0.1, "PBEsol": -0.1, "LDA": -0.1, "RPBE": -0.1, "TASK": -0.1}, "r²SCAN+rVV10_in_the_middle": {"upward_polarisation_of_its_structure_at_no_field_uC_per_cm2": 0.0, "upward_displacement_field_uC_per_cm2": 0.0, "strain_across_the_film_percent": -0.1}, "r²SCAN+rVV10_cation_planes_from_the_bottom": {"height_A": [0.0, 2.69, 5.04, 7.75, 10.11, 12.82, 15.17, 17.86], "cations'_offset_above_their_layer's_anions_A": [null, 0.09, -0.09, 0.09, -0.09, 0.09, -0.09, null], "that_offset_in_the_bulk_A": [0.0, 0.0, 0.0, 0.0, 0.0, 0.0, 0.0, 0.0], "states_at_the_Fermi_level_per_eV_and_cation": [0.1, 0.0069, 0.00024, 3.3e-05, 3.3e-05, 0.00024, 0.0069, 0.1], "nearest_phase_of_each_pair_of_neighbouring_layers": ["polar in the plane", "polar in the plane", "polar in the plane", "polar in the plane", "polar in the plane", "polar in the plane", "polar in the plane"], "cations'_mean_Bader_charge_e": [2.45, 2.68, 2.68, 2.68, 2.68, 2.68, 2.68, 2.45]}, "r²SCAN+rVV10_interfaces": {"bottom": {"outermost_cations_to_the_electrode's_first_plane_A": 2.48, "that_plane's_buckling_A": 0.11, "outermost_non-metals'_heights_beyond_those_cations_A": {"O": [0.85, 0.86]}, "contacts_from_the_film_to_the_electrode": [{"pair": "O–Si", "per_nm2": 7.5, "shortest_and_mean_A": [1.68, 1.68]}, {"pair": "Zr–Si", "per_nm2": 30.0, "shortest_and_mean_A": [2.96, 3.08]}], "the_film_is_reconstructed_here": "Its atoms under the outermost cations lie up to 0.9 Å from the bulk's sites.", "Bader_charge_of_the_electrode's_nearer_half_e_per_nm2": 2.8, "outermost_non-metals'_mean_Bader_charges_e": {"O": -1.49}, "search": "PET-MAD relaxed 192 structures, and DFT tried 3. In J/m² over the chosen one they had 0.00, 0.32, 0.25 in r²SCAN+rVV10, roughly, and 0.00, 0.21, 0.30 on PET-MAD."}, "top": {"outermost_cations_to_the_electrode's_first_plane_A": 2.48, "that_plane's_buckling_A": 0.11, "outermost_non-metals'_heights_beyond_those_cations_A": {"O": [0.86, 0.86]}, "contacts_from_the_film_to_the_electrode": [{"pair": "O–Si", "per_nm2": 7.5, "shortest_and_mean_A": [1.68, 1.68]}, {"pair": "Zr–Si", "per_nm2": 30.0, "shortest_and_mean_A": [2.95, 3.09]}], "the_film_is_reconstructed_here": "Its atoms under the outermost cations lie up to 0.9 Å from the bulk's sites.", "Bader_charge_of_the_electrode's_nearer_half_e_per_nm2": 2.8, "outermost_non-metals'_mean_Bader_charges_e": {"O": -1.49}, "search": "PET-MAD relaxed 192 structures, and DFT tried 3. In J/m² over the chosen one they had 0.00, 0.26, 0.23 in r²SCAN+rVV10, roughly, and 0.00, 0.20, 0.27 on PET-MAD."}}, "r²SCAN+rVV10_structure": {"formula": "O32Zr16Si16Co6", "cell_A": [[0.0, 5.059, 0.0], [-5.269, 0.0, 0.0], [-0.001, 2.505, 30.968]], "atoms_x_y_z_A": "Si -3.95 3.87 -5.22; Si -3.95 1.34 -5.22; Si -1.32 1.35 -5.18; Si -1.32 3.87 -5.18; Co -5.24 2.61 -3.77; Co -2.66 0.08 -3.77; Si -3.94 1.36 -2.54; Si -3.97 3.89 -2.53; Si -1.33 3.86 -2.43; Si -1.30 1.33 -2.43; O -3.98 1.37 -0.86; O -3.92 3.90 -0.85; Zr -2.47 2.61 0.00; Zr -0.16 0.08 0.00; O -1.94 0.75 0.92; O -0.69 3.28 0.92; O -4.58 0.76 1.74; O -3.32 3.29 1.74; Zr -2.80 0.10 2.69; Zr -5.10 2.63 2.69; O -1.24 1.36 3.65; O -1.39 3.89 3.65; O -3.87 1.37 4.07; O -4.03 3.90 4.07; Zr -2.47 2.64 5.04; Zr -0.17 0.11 5.04; O -1.95 0.78 6.03; O -0.69 3.31 6.03; O -4.58 0.78 6.76; O -3.32 3.31 6.76; Zr -2.80 0.10 7.75; Zr -5.11 2.63 7.75; O -1.23 1.35 8.73; O -1.41 3.88 8.73; O -3.86 1.35 9.13; O -4.04 3.88 9.13; Zr -2.47 2.62 10.11; Zr -0.16 0.09 10.11; O -1.95 0.77 11.10; O -0.69 3.30 11.10; O -4.58 0.77 11.83; O -3.32 3.30 11.83; Zr -2.80 0.10 12.82; Zr -5.10 2.63 12.82; O -1.24 1.36 13.79; O -1.40 3.89 13.79; O -3.88 1.35 14.21; O -4.03 3.88 14.21; Zr -0.17 0.09 15.17; Zr -2.46 2.62 15.18; O -1.95 0.75 16.12; O -0.69 3.27 16.12; O -4.57 0.73 16.94; O -3.33 3.26 16.94; Zr -2.80 0.06 17.86; Zr -5.10 2.59 17.86; O -1.34 1.35 18.72; O -1.29 3.88 18.72; Si -3.97 3.83 20.29; Si -3.94 1.30 20.29; Si -1.30 1.34 20.40; Si -1.33 3.86 20.40; Co -2.61 2.59 21.63; Co -0.02 0.05 21.64; Si -3.95 1.32 23.04; Si -3.95 3.85 23.04; Si -1.32 1.32 23.08; Si -1.32 3.85 23.09; Co -2.64 0.06 24.42; Co -5.27 2.59 24.42"}}, "notes_on_the_results": {"doubts": ["In this stack, the film didn't keep its starting state throughout. Its middle turned polar."]}, "run_times": ["r²SCAN+rVV10 relaxation of the film's bulk crystal in VASP, 2 runs (12 atoms): 286 to 608 s each on 32 vCPUs (AMD EPYC).", "r²SCAN+rVV10, PBEsol, LDA, RPBE, TASK band edges of the film's bulk crystal in VASP, 2 runs (12 atoms): 91 to 92 s each on 32 vCPUs (AMD EPYC).", "HSE06 band edges of the film's bulk crystal in VASP, 2 runs (12 atoms): 2,387 to 3,294 s each on 32 vCPUs (AMD EPYC).", "r²SCAN+rVV10 Berry phases and PBEsol optical permittivity of the film's bulk crystal in VASP (12 atoms): 736 s on 32 vCPUs (AMD EPYC).", "r²SCAN+rVV10 relaxation of an electrode's bulk crystal in VASP (12 atoms): 708 s on 16 vCPUs (AMD EPYC).", "search for an interface's structure with the learned potential PET-MAD, 4 runs (46 atoms): 281 to 318 s each on 32 vCPUs (AMD EPYC).", "first relaxation of a capacitor with the learned potential PET-MAD, 9 runs (58 to 70 atoms): 9 to 24 s each on 8 vCPUs (AMD EPYC, Intel Xeon).", "r²SCAN+rVV10 relaxation of a capacitor in VASP, with steps from PET-MAD, 9 runs (58 to 70 atoms): 555 to 2,497 s each on 32 vCPUs (AMD EPYC, Intel Xeon).", "r²SCAN+rVV10 single point of a capacitor in VASP, with Bader charges by critic2, 2 runs (70 atoms): 460 to 519 s each on 32 vCPUs (AMD EPYC).", "PBEsol, LDA, RPBE single points of a capacitor in VASP, 2 runs (70 atoms): 400 to 701 s each on 32 vCPUs (AMD EPYC).", "PBEsol single point of a capacitor in VASP, 2 runs (70 atoms): 231 to 360 s each on 32 vCPUs (AMD EPYC, Intel Xeon).", "r²SCAN+rVV10 single point of a capacitor with spin in VASP, 2 runs (70 atoms): 687 to 974 s each on 32 vCPUs (AMD EPYC).", "TASK single point of a capacitor in VASP, 2 runs (70 atoms): 355 to 589 s each on 32 vCPUs (AMD EPYC).", "r²SCAN+rVV10 band edges and Berry phase of a crystal that repeats the film's middle in VASP, 2 runs (12 atoms): 104 to 149 s each on 32 vCPUs (AMD EPYC)."]}